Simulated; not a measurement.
{"material": "P-3m1 ZrTe₂(0001) on F-43m CdS(111)A", "family": "metals on semiconductors and insulators", "design": {"substrate": "CdS F-43m", "film": "ZrTe2", "fit": 1}, "method": "One abrupt interface between two stoichiometric slabs in vacuum, at 0 K, with the film strained to the substrate. Indices are on the axes of each space group's standard setting. Each crystal was relaxed beforehand in r²SCAN+rVV10 in VASP. The learned potential PET-MAD ranked its faces and endings, and with D3 chose the arrangement, and but for magnetic metals and some other magnets set the film's thinning and inner displacements and each slab's far face, which DFT holds as they are. r²SCAN+rVV10 in our DFT code (PAW, 480 eV, dipole correction) relaxed up to 6 Å on each side of the interface, and the same atoms of each slab alone, for up to three pairs of endings. The values are those of the pair with the highest work of separation less the cost of its two cuts, which is the potential's less what the bare slabs gain in DFT. Band edges are those of the unstrained bulk crystals in HSE06, plus any spin–orbit shift from r²SCAN in VASP, lined up by the atoms' potentials in each slab's middle, and followed to the interface along any field there.", "check_against_measurements": {"summary": "The barriers were compared with published measurements on 249 pairs, whatever face was measured and with a pair's two barriers related by its measured gap, and were 0.45 eV off for electrons and 0.53 for holes (root mean square), with the largest misses on wide gaps. Their differences between two substrates under one metal beat predicting none, though for electrons only narrowly without the gaps of over 5 eV, but those between two metals on one substrate didn't: they were 0.44 eV off against 0.38, though 70% of those measured at 0.2 eV or more had the right sign. The works were compared with those of 62 pairs, mostly from liquid drops on ceramics or glass and then raised by 28% (the median by which the solid metals' calculated surface energies exceed their liquids' measured surface tensions), and were 0.76 J/m² too high on average, most of all on nitrides, SiC and diamond, and their differences were worse than predicting none (1.04 against 0.54 J/m²). The dipole is unchecked. Where two metals' barriers were calculated to differ by 0.65 eV or more, the measured difference was typically a third of that, so a ranking of metals is the calculation's, and may not hold in real contacts. The 25 electron barriers that were calculated at 0.6 eV or less, with 1.5 eV or more for holes, were 0.5 eV too low on average. About a fifth of the library was added after this comparison: most of its magnets, ordered alloys and semimetals, every crystal of over 24 atoms, and those with Pr, Nd or a noble gas. Eleven electron barriers with those metals, seven of them Cr's, were then 0.77 eV off, or 0.43 without Cr on BN, which was 2.2 eV too low. Three more were stopped unfinished.", "properties": {"electron barrier": {"bar": "missed, with an error in a change of substrate of 0.63 eV, against a bar of 0.40 and 1.31 for predicting no change", "least_change_taken_as_resolved": "0.65 eV"}, "hole barrier": {"bar": "missed, with an error in a change of substrate of 0.80 eV, against a bar of 0.40 and 1.71 for predicting no change", "least_change_taken_as_resolved": "0.8 eV"}}, "failed": {"a barrier's change between two metals on one substrate": "an error of 0.44 eV, against a bar of 0.40 and 0.38 for predicting no change", "work of separation": "an error in a change of 1.04 J/m², against a bar of 0.45 and 0.54 for predicting no change"}}, "known_limit": "Against measurements of liquid metals on crystals with a gap, this method's works of separation did worse than predicting no change. They are those of ideal, clean faces, and can be many times the measured ones, above all on diamond, SiC and nitrides. Our DFT code often warns that a k-mesh, which is shifted off Γ, lacks the crystal's symmetry. For 107 bulk crystals with that warning, the HSE06 gaps were within 0.1 eV of VASP's. Its effect on the slabs is untested.", "warnings": ["Nothing tests how far the two crystals would react in time, or whether this interface could be grown. Other faces, endings or oxygen contents can give very different values."], "caution": "Some of these results are doubtful; see the notes after them.", "substrate": {"formula": "CdS", "space_group": "F-43m", "lattice_lengths_A": [5.862, 5.862, 5.862], "face": "(111)A", "cells_in_the_ending": 4, "outer_planes_before_relaxing": "Cd₃, S₄ at 0.8 Å", "on_the_relaxed_bare_face": "each element's outermost atom lies at a depth of 0.0 Å for Cd and 0.1 Å for S", "hse06_gap_eV": 2.11, "r2scan_rvv10_gap_without_spin_orbit_coupling_eV": 1.5, "spin_orbit_coupling_included": true, "bare_ionisation_energy_eV": 5.9, "bare_electron_affinity_eV": 3.79}, "film": {"formula": "ZrTe2", "space_group": "P-3m1", "lattice_lengths_A": [3.989, 3.989, 6.779], "face": "(0001)", "cells_in_the_ending": 1, "outer_planes_before_relaxing": "Te, Zr at 1.8 Å", "on_the_relaxed_bare_face": "each element's outermost atom lies at a depth of 0.0 Å for Te and 1.7 Å for Zr", "note": "The lattice lengths are the unstrained crystal's, and the bare levels the strained film's.", "bare_work_function_eV": 5.12}, "fit": "4 cells of ZrTe₂(0001) on 4 of CdS(111)A, with [2-1-10] along [10-1], in 59.5 Å² and 80 atoms; the film is strained by +3.9% and +3.9% in the plane and −3.5% along its normal", "values": {"electron_barrier_eV": 1.67, "hole_barrier_eV": 0.44, "work_of_separation_J_per_m2": 0.38, "shortest_distance_across_A": 3.16, "interface_dipole_eV": -0.33}, "standard_errors": {"work_of_separation_J_per_m2": 0.04, "electron_barrier_eV": 0.52, "hole_barrier_eV": 0.52, "interface_dipole_eV": 0.19, "shortest_distance_across_A": 0.35}, "definitions": {"electron_barrier_eV": "The substrate's conduction edge less the Fermi level.", "hole_barrier_eV": "The Fermi level less the substrate's valence edge.", "work_of_separation_J_per_m2": "The energy to part the interface into two relaxed slabs, with the film still strained.", "shortest_distance_across_A": "The shortest distance between an atom of the substrate and one of the film.", "interface_dipole_eV": "How far joining raises the film's levels against the substrate's, from where a common vacuum level puts them.", "standard_errors": "Rough allowances for tied endings, a field in a slab, charge in r²SCAN's bands or a semimetal's gap on the k-mesh. They aren't statistical, and leave out the method's own error."}, "search": ["the learned potential PET-MAD, with D3's dispersion, relaxed 32 placings of 2 pairs of endings, and has a work of separation of 0.44 J/m² for this one", "CdS(111)A is made neutral by a partly filled outer plane, and ends, before relaxing and in 4 cells of its face, in Cd₃, S₄ at 0.8 Å", "ZrTe₂ ends, before relaxing and in one cell of its face, in Te, Zr at 1.8 Å"], "other_endings": ["in the same DFT with CdS ending in S, Cd₄ at 2.5 Å, which ranks 0.02 J/m² behind: electron barrier 0.66 eV, hole barrier 1.45 eV, dipole −0.07 eV and work of separation 0.47 J/m², with a bare ionisation energy of 6.64 eV for CdS and Zr–S nearest across (its joined cell's furthest atom, of S, moved 2.58 Å; less sure, for a rearranged joined cell and a rearranged bare slab)", "another pair of endings ties with the first, in this ranking or in the potential's alone, so its values could have come first"], "bonding": "shortest distance across 3.16 Å (Te–Cd, the film's atom first); contacts within 1.17 times their covalent radii and 0.7 Å of both atoms' shortest: Te–Cd 5.0 per nm² at 3.16–3.17 Å", "structure": {"cell_A": [[8.29, 0.0, 0.0], [-4.145, 7.179, 0.0], [0.0, 0.0, 48.0]], "symbols": "Cd S S S S Cd Cd Cd Cd S S S S Cd Cd Cd Cd S S S S Cd Cd Cd Cd S S S S Cd Cd Cd Cd S S S S Cd Cd Cd Cd S S S S Cd Cd Cd Cd S S S S Cd Cd Cd Te Zr Te Te Zr Te Te Zr Te Te Zr Te Te Zr Te Te Zr Te Te Zr Te Te Zr Te", "substrate_atoms": 56, "positions_from_the_learned_potential_A": [[2.06, 1.18, 6.72], [2.07, 5.98, 7.53], [4.05, 2.34, 7.69], [-2.07, 6.07, 7.71], [0.08, 2.34, 7.7], [3.97, 7.08, 8.65], [6.21, 3.58, 8.33], [0.17, 7.08, 8.64], [2.07, 3.78, 8.64], [4.14, 7.18, 11.15], [6.22, 3.59, 10.95], [0.0, 7.18, 11.15], [2.07, 3.59, 11.15], [2.07, 1.2, 11.93], [-0.0, 4.79, 11.93], [6.22, 1.2, 11.93], [4.15, 4.79, 11.93], [2.07, 1.2, 14.47], [-0.0, 4.79, 14.47], [6.22, 1.2, 14.47], [4.15, 4.79, 14.47], [4.15, 2.39, 15.31], [2.07, 5.98, 15.31], [-0.0, 2.39, 15.31], [-2.07, 5.98, 15.31], [4.15, 2.39, 17.85], [2.07, 5.98, 17.85], [-0.0, 2.39, 17.85], [-2.07, 5.98, 17.85], [-2.07, 3.59, 18.7], [-0.0, 0.0, 18.7], [2.07, 3.59, 18.7], [4.15, 0.0, 18.7], [-2.07, 3.59, 21.24], [-0.0, 0.0, 21.24], [2.07, 3.59, 21.24], [4.15, 0.0, 21.24], [0.0, 4.79, 22.08], [2.07, 1.2, 22.08], [4.15, 4.79, 22.08], [6.22, 1.2, 22.08], [0.01, 4.79, 24.62], [2.07, 1.2, 24.59], [4.15, 4.79, 24.59], [6.23, 1.2, 24.59], [2.09, 5.99, 25.51], [4.15, 2.4, 25.4], [-2.08, 5.99, 25.51], [0.01, 2.37, 25.51], [2.25, 6.09, 28.01], [4.16, 2.4, 27.95], [-2.24, 6.1, 28.01], [0.01, 2.2, 28.02], [-1.94, 3.67, 28.33], [0.01, 7.04, 28.32], [1.96, 3.67, 28.32], [0.05, 2.42, 41.28], [0.04, 4.8, 39.59], [2.12, 3.62, 37.91], [0.03, 2.42, 34.77], [0.03, 4.81, 33.09], [2.1, 3.62, 31.4], [4.2, 2.42, 41.28], [4.19, 4.8, 39.59], [-2.02, 3.62, 37.91], [4.17, 2.42, 34.72], [4.17, 4.84, 33.08], [-2.04, 3.61, 31.4], [-2.02, 6.01, 41.28], [2.12, 1.21, 39.59], [4.19, 0.03, 37.91], [-2.04, 6.01, 34.77], [2.06, 1.19, 33.07], [4.17, 0.02, 31.4], [2.13, 6.01, 41.28], [6.26, 1.21, 39.59], [0.05, 0.03, 37.91], [2.1, 6.01, 34.77], [6.28, 1.2, 33.07], [0.03, 0.03, 31.35]], "relaxed_positions_A": [[2.06, 1.18, 6.72], [2.07, 5.98, 7.53], [4.05, 2.34, 7.69], [-2.07, 6.07, 7.71], [0.08, 2.34, 7.7], [3.97, 7.08, 8.65], [6.21, 3.58, 8.33], [0.17, 7.08, 8.64], [2.07, 3.78, 8.64], [4.14, 7.18, 11.15], [6.22, 3.59, 10.95], [0.0, 7.18, 11.15], [2.07, 3.59, 11.15], [2.07, 1.2, 11.93], [0.0, 4.79, 11.93], [6.22, 1.2, 11.93], [4.15, 4.79, 11.93], [2.07, 1.2, 14.47], [0.0, 4.79, 14.47], [6.22, 1.2, 14.47], [4.15, 4.79, 14.47], [4.15, 2.39, 15.31], [2.07, 5.98, 15.31], [0.0, 2.39, 15.31], [-2.07, 5.98, 15.31], [4.15, 2.39, 17.85], [2.07, 5.98, 17.85], [0.0, 2.39, 17.85], [-2.07, 5.98, 17.85], [-2.07, 3.59, 18.7], [0.0, 0.0, 18.7], [2.07, 3.59, 18.7], [4.15, 0.0, 18.7], [-2.07, 3.59, 21.24], [0.0, 0.0, 21.24], [2.07, 3.59, 21.24], [4.15, 0.0, 21.24], [0.0, 4.79, 22.08], [2.07, 1.2, 22.08], [4.15, 4.79, 22.08], [6.22, 1.2, 22.08], [0.0, 4.79, 24.65], [2.08, 1.2, 24.61], [4.15, 4.79, 24.61], [6.23, 1.2, 24.61], [2.1, 6.0, 25.5], [4.15, 2.4, 25.4], [-2.09, 6.0, 25.5], [0.01, 2.37, 25.5], [2.27, 6.1, 28.03], [4.16, 2.4, 27.97], [-2.26, 6.11, 28.03], [0.01, 2.19, 28.04], [-1.93, 3.68, 28.23], [0.0, 7.03, 28.23], [1.96, 3.67, 28.23], [0.04, 2.42, 41.32], [0.03, 4.8, 39.63], [2.1, 3.62, 37.94], [0.03, 2.41, 34.77], [0.03, 4.81, 33.09], [2.09, 3.62, 31.39], [4.18, 2.42, 41.32], [4.17, 4.8, 39.63], [-2.04, 3.62, 37.94], [4.17, 2.42, 34.74], [4.17, 4.84, 33.06], [-2.05, 3.62, 31.39], [-2.04, 6.01, 41.32], [2.1, 1.21, 39.63], [4.18, 0.03, 37.94], [-2.04, 6.0, 34.78], [2.07, 1.2, 33.06], [4.16, 0.02, 31.39], [2.11, 6.01, 41.32], [6.25, 1.21, 39.63], [0.03, 0.03, 37.94], [2.1, 6.01, 34.77], [6.26, 1.21, 33.07], [0.02, 0.03, 31.33]], "largest_force_eV_per_A": 0.02}, "notes_on_the_results": {"warnings": ["CdS's bare levels, and so the dipole, are those of its partly filled plane, and may be far from a real surface's. So may the line-up, where the crystals hardly bond.", "ZrTe₂ has few states at its Fermi level, which its faces, strain or doping can therefore move, and it's calculated without spin–orbit coupling. On this k-mesh its slab shows a gap of 0.27 eV, within which that level is unsure, and the standard errors allow half of it."]}, "run_times": ["structure search with the learned potential PET-MAD and D3 (80 atoms): 174 s on 16 vCPUs (Intel Xeon).", "r²SCAN+rVV10 potentials and edges of a bulk crystal in our DFT code (2 atoms): 13 s on 16 vCPUs (Intel Xeon).", "HSE06 band edges of a bulk crystal in our DFT code (2 atoms): 7 s on 16 vCPUs (Intel Xeon).", "r²SCAN+rVV10 relaxation of a slab in our DFT code, 5 runs (24 to 80 atoms): 28 to 122 s each on 16 vCPUs (Intel Xeon).", "r²SCAN+rVV10 single point of a slab in our DFT code, 2 runs (80 atoms): 243 to 404 s each on 60 vCPUs (Intel Xeon).", "r²SCAN+rVV10 single point of a slab in our DFT code, 3 runs (24 to 56 atoms): 97 to 423 s each on 16 vCPUs (Intel Xeon)."]}